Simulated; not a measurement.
{"series": "The ideal strength of diamond-cubic Ge in shear on (1 1 1) along [1 1 -2], with a guest on 1 of 8 Ge sites", "what_changes": "the guest", "about": "These values are gathered from the members' own records, and the series may have further members that aren't given here. A pair of members is compared in the methods that have both. The methods disagree on it if two put it in opposite orders, each by more than any stated margin, and it's otherwise too close to tell if one is within that margin. Signs are counted likewise. A percentage is null where the mean size is within the margin. Agreement between methods doesn't show that they're right.", "quantities": [{"quantity": "the peak stress, in GPa", "methods_and_checks": ["The ideal strength is the first peak of the true stress against the engineering strain, along a path that keeps the cell's periodicity and the symmetry that the load leaves. It is an upper bound for a crystal with no defects, and real ones usually fail far below it. But where a guest's first peak comes at under 65% of the strain of the pure host's, its path is followed on, and a clearly higher peak is given in its place, unless the cell keeps a strain of over 5% along the load, or a change in energy of over 0.2 eV, once it's unloaded from there. Each functional followed its own path in VASP 6.6.1 (a patched build), but any value of HSE06's is an estimate from a single point. Earlier instabilities were tested only in the pure host. Values of this sort haven't been checked against measurements."], "members": [{"member": "Si", "note": "HSE06's estimate is rough, since on its coarser k-mesh the same estimate of r²SCAN's own stress is 21% off.", "r2SCAN": 6.62, "PBEsol": 4.97, "RPBE": 5.24, "HSE06": 7.16}, {"member": "Sn", "note": "HSE06's estimate is rough, since on its coarser k-mesh the same estimate of r²SCAN's own stress is 29% off.", "r2SCAN": 5.25, "PBEsol": 3.91, "RPBE": 4.16, "HSE06": 5.86}], "agreement": {"margin": 0.2, "all methods": {"on_each_member's_sign": {"agree": 2, "disagree": 0}, "on_each_pair's_order": {"agree": 1, "disagree": 0}}, "PBEsol against r2SCAN": {"on_each_member's_sign": {"agree": 2, "disagree": 0}, "on_each_pair's_order": {"agree": 1, "disagree": 0}, "mean_difference": -1.5, "mean_absolute_difference_as_percent_of_the_mean_size": 25.2, "mean_absolute_difference_in_changes_between_members_as_percent_of_their_mean_size": 22.6}, "RPBE against r2SCAN": {"on_each_member's_sign": {"agree": 2, "disagree": 0}, "on_each_pair's_order": {"agree": 1, "disagree": 0}, "mean_difference": -1.23, "mean_absolute_difference_as_percent_of_the_mean_size": 20.8, "mean_absolute_difference_in_changes_between_members_as_percent_of_their_mean_size": 21.2}, "HSE06 against r2SCAN": {"on_each_member's_sign": {"agree": 2, "disagree": 0}, "on_each_pair's_order": {"agree": 1, "disagree": 0}, "mean_difference": 0.575, "mean_absolute_difference_as_percent_of_the_mean_size": 9.7, "mean_absolute_difference_in_changes_between_members_as_percent_of_their_mean_size": 5.1}}}, {"quantity": "the peak stress's change from the pure host's, in per cent", "methods_and_checks": ["The ideal strength is the first peak of the true stress against the engineering strain, along a path that keeps the cell's periodicity and the symmetry that the load leaves. It is an upper bound for a crystal with no defects, and real ones usually fail far below it. But where a guest's first peak comes at under 65% of the strain of the pure host's, its path is followed on, and a clearly higher peak is given in its place, unless the cell keeps a strain of over 5% along the load, or a change in energy of over 0.2 eV, once it's unloaded from there. Each functional followed its own path in VASP 6.6.1 (a patched build), but any value of HSE06's is an estimate from a single point. Earlier instabilities were tested only in the pure host. Values of this sort haven't been checked against measurements."], "members": [{"member": "Si", "note": "HSE06's estimate is rough, since on its coarser k-mesh the same estimate of r²SCAN's own stress is 21% off.", "r2SCAN": 6.6, "PBEsol": 4.6, "RPBE": 6.2}, {"member": "Sn", "note": "HSE06's estimate is rough, since on its coarser k-mesh the same estimate of r²SCAN's own stress is 29% off.", "r2SCAN": -15.5, "PBEsol": -17.6, "RPBE": -15.6}], "agreement": {"margin": 2.0, "all methods": {"on_each_member's_sign": {"agree": 2, "disagree": 0}, "on_each_pair's_order": {"agree": 1, "disagree": 0}}, "PBEsol against r2SCAN": {"on_each_member's_sign": {"agree": 2, "disagree": 0}, "on_each_pair's_order": {"agree": 1, "disagree": 0}, "mean_difference": -2.05, "mean_absolute_difference_as_percent_of_the_mean_size": 18.6, "mean_absolute_difference_in_changes_between_members_as_percent_of_their_mean_size": 0.5}, "RPBE against r2SCAN": {"on_each_member's_sign": {"agree": 2, "disagree": 0}, "on_each_pair's_order": {"agree": 1, "disagree": 0}, "mean_difference": -0.25, "mean_absolute_difference_as_percent_of_the_mean_size": 2.3, "mean_absolute_difference_in_changes_between_members_as_percent_of_their_mean_size": 1.4}}}]}